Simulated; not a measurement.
{"what": "One Ar atom of 35 eV hits GaN(0001), with three Cl for every four top Ga atoms, along the normal, as an ion from a plasma would", "aimed_at": "a point 0.1 Å from the highest atom, which is Cl", "series": "Other records change one of the energy, the projectile, the angle, the aim and the surface.", "method": "Born–Oppenheimer dynamics on r²SCAN forces from plane-wave PAW DFT in VASP, at a cutoff of 400 eV, with the PAW files N_GW_new, Ga_d_GW, H_GW, Cl_h and Ar_GW, the Γ point, Gaussian smearing of 0.08 eV and no dipole correction. Our script moved the atoms by velocity Verlet, with a varying time step. The slab was relaxed in r²SCAN, to forces of 0.03 eV/Å, and starts at rest, with no thermal or zero-point motion. The Ar arrives as a neutral atom with 35 eV far from the surface, and stands for an ion that has been neutralised on its way in. The atoms at the slab's back are on weak springs, with friction and a mass of at least 16 daltons, so that they take up the shock as a deep solid would. Atoms over 4.1 Å to the side of the first contact have a weaker friction, which takes up what would have spread sideways, unless the projectile has touched them or they're off their sites. Spin-polarised states are tried as atoms come loose. They're also tried every 70 steps while a bond is broken. If a trial's state is lower, and the atom or group that gains the moment is loose, that gets the difference back as motion, having been pulled back by too high a state. Otherwise the difference is lost. Whatever comes clear of the slab is taken out of the cell, and its energy is corrected for the rest of its way by calculating it and the slab apart. The run ends 60 fs after the last atom had 1 eV or was on its way out, or at a limit of time or steps. It goes on for up to 510 fs after the hardest collision while a halogen, or a projectile heavier than He, is driven in and most of the energy is potential, since it may then rebound. If a bond has changed, an atom other than H is over 2 Å from its place, or the slab has gained or lost an atom, it's then relaxed with its back held, which is a sudden quench.", "surface": "The slab was cut from the bulk crystal, with 4 bilayers, and H on three in four of the back's N atoms, which fills its bands. The lowest 2 bilayers and those H are held. The best arrangements from annealing with the learned potential PET-MAD-S were at most 0.01 eV lower in DFT. The slab is undoped, so the field of the crystal's spontaneous polarisation isn't screened by carriers. In the pattern that was calculated for this cell, two Cl in three lean into uneven bridges. For this impact it was thickened by 5.1 Å of its crystal. The cell is Ga₇₂Cl₉N₇₂H₉, over 105 Å², and 16.7 Å thick. Here only 33 atoms count as its back, and the rest are free.", "known_errors": "This is one trajectory, and no yield or mean. The first collision changes smoothly with the aim and the energy, but what leaves and what damage stays can change wholly with a shift of a few tenths of an Å, as a real surface's vibrations would bring. The surface is undamaged, where one under a plasma is soon disordered. The electrons stay in their ground state, so an ion's neutralisation energy and any heating of the electrons are left out. The usual cells' sizes and frictions were tested with the learned potential NEP89 and a ZBL repulsion, on 780 impacts of Ar at 25 to 75 eV on 13 surfaces, against cells of about 800 to 1,500 atoms, which for the amorphous ones were wider but no deeper. The projectile's fate was the same in 97%, and the energy that it kept differed by a mean 0.4% of the impact's. Where either cell lost an atom off its top, both lost as many in about 70%. The counts of broken bonds differed by 28% of their mean. This sort of impact hasn't been checked against measurements.", "depths": "Depths count down from the host's top, which is the highest atom of its own elements in the slab at rest, outside any loose molecule, and are negative above that. Bonds are judged by distance.", "first_atoms_near_the_line_of_flight_in_r²SCAN": [{"atom": "Cl", "depth_Å": -2.1, "off_the_line_by_Å": 0.13, "bonded_to": "1 Ga", "its_shortest_bond_Å": 2.18, "Bader_charge_e": -0.61}, {"atom": "Ga", "depth_Å": 0.04, "off_the_line_by_Å": 0.4, "bonded_to": "1 Cl and 3 N", "its_shortest_bond_Å": 1.94, "Bader_charge_e": 1.61}, {"atom": "N", "depth_Å": 0.66, "off_the_line_by_Å": 1.5, "bonded_to": "4 Ga", "its_shortest_bond_Å": 1.95, "Bader_charge_e": -1.56}, {"atom": "N", "depth_Å": 0.68, "off_the_line_by_Å": 1.97, "bonded_to": "4 Ga", "its_shortest_bond_Å": 1.94, "Bader_charge_e": -1.58}], "outcome_in_r²SCAN": "The Ar is reflected, and keeps 2.35 eV (6.7% of its energy). Nothing else leaves within 540 fs. Once relaxed, atoms of the slab that have moved by over 1 Å: 5 Cl (the deepest began 1.8 Å above the host's top). The furthest move is 2.04 Å. Bonds between its remaining atoms that are broken: 3 Ga–Cl. New ones: 3 Ga–Cl (2.33 to 2.62 Å). That is only a rearrangement, within 0.2 eV of the untouched slab's energy.", "the_trajectory_in_r²SCAN": {"fs": 540, "steps": 227, "the_projectile's_greatest_depth_Å": -3.11, "its_closest_approaches_Å": {"Cl": 1.48, "Ga": 3.25}, "what_came_clear": [{"what": "Ar", "through": "the top", "clear_after_fs": 139, "kinetic_energy_far_away_eV": 2.35, "degrees_from_the_normal": 34, "turned_by_degrees": 146, "cost_of_the_rest_of_its_way_when_taken_out_eV": 0.02}], "greatest_kinetic_energy_of_one_of_the_slab's_atoms_eV": {"N": {"in_the_trajectory": 2.06, "from_a_head-on_collision_of_two_free_atoms": 26.91}, "Ga": {"in_the_trajectory": 20.64, "from_a_head-on_collision_of_two_free_atoms": 32.42}, "Cl": {"in_the_trajectory": 16.14, "from_a_head-on_collision_of_two_free_atoms": 34.88}}, "where_the_energy_is_at_the_end_eV": {"the_motion_of_all_that_left": 2.35, "the_motion_of_all_that_stayed": 10.84, "potential_energy": 11.09, "taken_up_by_friction": 11.31, "lost_by_the_total's_error": -0.58}, "some_steps": {"columns": ["fs", "the projectile's depth, Å", "its kinetic energy, eV", "its nearest atom, Å", "the slab's kinetic energy, eV", "the potential energy, eV"], "rows": [[1.0, -5.77, 35.02, "Cl 3.67", 0.0, -0.02], [6.0, -5.12, 34.95, "Cl 3.02", 0.0, 0.07], [11.0, -4.47, 33.88, "Cl 2.38", 0.01, 1.13], [16.3, -3.83, 26.82, "Cl 1.78", 0.52, 7.68], [21.5, -3.34, 9.59, "Cl 1.48", 6.93, 18.65], [26.1, -3.14, 1.12, "Cl 1.67", 16.83, 16.96], [51.2, -3.49, 2.22, "Cl 2.96", 21.57, 11.33], [70.5, -3.99, 2.3, "Cl 3.17", 16.78, 16.08], [91.2, -4.55, 2.33, "Cl 3.26", 14.47, 18.34], [110.8, -5.1, 2.37, "Cl 3.42", 10.27, 22.29], [130.5, -5.65, 2.37, "Cl 3.78", 9.83, 22.46], [171.7, null, null, null, 11.98, 19.59], [537.4, null, null, null, 10.95, 11.05]]}}, "the_hardest_collision": {"about": "The step with the greatest force on the projectile, before anything had left. Its potential energy counts from the slab at rest and the projectile far away, and is a single point in each method on r²SCAN's structures.", "fs": 21.5, "depth_Å": -3.34, "nearest_atom": "Cl", "distance_Å": 1.48, "r²SCAN_force_eV_per_Å": 49.7, "the_projectile's_kinetic_energy_eV": 9.59, "potential_energy_eV": {"r²SCAN": 18.65, "r²SCAN+rVV10": 18.5, "PBEsol": 17.56, "RPBE": 18.63}, "the_methods'_spread": "1.09 eV, which is 3% of the impact's energy"}, "afterwards": {"about": "The slab was relaxed in r²SCAN to forces of 0.05 eV/Å, which can leave a few tenths of an eV of strain. The lasting energy is that of this slab, and of each atom or group that was taken out, relaxed and at rest, over the untouched slab's and the free projectile's. The other methods' are single points on r²SCAN's structures.", "lasting_energy_eV (negative is downhill)": {"r²SCAN": 0.0, "r²SCAN+rVV10": 0.0, "PBEsol": 0.01, "RPBE": -0.04}, "methods_on_its_sign": "too near zero to tell", "starting_places_with_no_like_atom_within_1_Å": "5 Cl", "the_furthest_moves_of_over_1_Å": ["Cl from -5.00 2.26 1.80 to -6.74 3.32 1.83", "Cl from -3.95 -0.84 1.84 to -4.93 0.42 2.11", "Cl from 2.62 2.41 2.10 to 1.06 2.63 1.83", "Cl from -0.12 0.05 2.10 to -1.19 0.14 1.84", "Cl from 0.47 5.52 1.84 to -0.13 6.41 2.10"]}, "starting_structure": {"about": "36 atoms at and beneath the first contact, relaxed in r²SCAN. All places are in Cartesian Å, with x and y from the aim, and z from the host's top. The line of flight crosses x = y = 0 at z = 2.09.", "cell": [[-5.503, 9.531, 0.0], [-11.006, 0.0, 0.0], [0.0, 0.0, 30.7]], "r²SCAN_gap_on_these_k-points_eV": 2.55, "atoms": ["Cl -0.12 0.05 2.10", "Cl 3.29 -1.14 2.10", "Cl 2.62 2.41 2.10", "Cl -1.74 -3.37 1.84", "Cl -3.95 -0.84 1.84", "Cl -1.69 3.06 1.80", "Cl 1.47 -4.01 1.80", "Ga 0.02 3.67 0.00", "Ga 0.07 -2.83 -0.01", "Ga 0.09 0.39 -0.04", "Ga 2.88 -1.13 -0.04", "Ga 2.80 2.05 -0.04", "Ga -2.72 -1.14 -0.09", "Ga -2.58 2.11 -0.12", "N -0.86 -1.22 -0.66", "N 1.88 3.68 -0.66", "N 4.75 -1.15 -0.66", "N 1.92 0.44 -0.68", "N -3.52 0.52 -0.74", "N -0.79 -4.43 -0.74", "N -0.74 2.01 -0.75", "N 1.90 -2.66 -0.75", "N -3.58 -2.74 -0.77", "Ga -0.83 -1.16 -2.64", "Ga 1.93 0.44 -2.64", "Ga 1.92 3.63 -2.64", "Ga -0.80 2.03 -2.68", "Ga 1.92 -2.71 -2.68", "Ga -3.56 0.47 -2.69", "N 0.10 0.42 -3.31", "N 2.86 -1.13 -3.31", "N 2.82 2.04 -3.31", "N 0.08 -2.74 -3.33", "N -2.66 -1.13 -3.33", "N 0.09 3.63 -3.32", "N -2.63 2.04 -3.35"]}, "run_times": ["r²SCAN relaxation in VASP (162 atoms): 3,050 s on 32 vCPUs (AMD EPYC).", "single points of a free atom or molecule in VASP, in several spin states (r²SCAN) (1 atoms): 32 s on 16 vCPUs (AMD EPYC).", "a leg of a r²SCAN trajectory in VASP, 4 runs (163 atoms): 6,006 to 7,333 s each on 32 vCPUs (AMD EPYC).", "single points in VASP (r²SCAN, r²SCAN+rVV10, PBEsol, RPBE), 3 runs (162 to 163 atoms): 408 to 1,086 s each on 32 vCPUs (AMD EPYC).", "single points of a free atom or molecule in VASP, in several spin states (r²SCAN, r²SCAN+rVV10, PBEsol, RPBE) (1 atoms): 54 s on 16 vCPUs (AMD EPYC).", "r²SCAN relaxation in VASP, after an impact (162 atoms): 4,349 s on 32 vCPUs (AMD EPYC).", "r²SCAN single point in VASP, with Bader's charges by critic2 (162 atoms): 350 s on 32 vCPUs (AMD EPYC)."]}